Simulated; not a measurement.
{"reaction": "Hf(C2H5)Cl3 + Zn(C2H5)2 → Hf(C2H5)2Cl2 + Zn(C2H5)Cl", "what": "Exchange of ligands in the gas: Cl on Hf changes places with C2H5 on the Zn of Zn(C2H5)2.", "about": "One reaction of two uncharged molecules in the gas. The first is a precursor for atomic layer or chemical vapour deposition, a fragment of one or the product of its earlier exchanges, and the other a co-reactant, etchant, by-product or radical that it may meet. Such reactions run where doses overlap, and are only analogues of those on a surface. The reaction was listed by rule, so the same pair may react faster in another way, and its molecules may never have been made. Each is taken as a monomer, though some, such as BH3 and many of Al's, dimerise. Formulas show which atoms are joined, and no multiple bonds.", "method": {"program": "PySCF 2.15.1, in Gaussian basis sets with density fitting. Elements beyond Kr have scalar-relativistic core potentials, and lighter ones no relativity.", "search": "The learned potential OrbMol-v2 searched each molecule's shapes, conformers and spins. It sought the path from random guesses with the bonds half made, and by drawing the free molecules together, and followed each saddle down on both sides. Isomers of one complex are taken to interconvert freely.", "structures": "The lowest few forms of each molecule and the lowest path's saddles were relaxed in ωB97X-D3(BJ), in def2-TZVP with def2-SVP on C and H. So were that path's intermediates, and the reactants' complex and the deepest one where the potential binds them by over 34 kJ/mol, in one whole spin. That functional also gave the harmonic vibrations (by finite differences), the dipoles, the Mayer bond orders and the Hirshfeld charges, whose free atoms are spherical, spin-restricted Hartree–Fock ones.", "energies": "Single points on those structures in def2-TZVPD, with no counterpoise correction. ωB97M-V is the main method, and each molecule has the spin that is lowest in it. Open shells are unrestricted, and so is a singlet saddle, pair's complex or molecule with a partly filled d shell, where ωB97X-D3(BJ) finds that lower. Those states were tested for stability only in that functional, from which the others start. The d⁰ molecules of Cr, Ru and Os were tested too, unless a doubt says otherwise, but are taken as open shells only where all four functionals prefer that by 8 kJ/mol or more, since exact exchange favours it. Other singlet molecules are restricted and untested. r²SCAN has no exact exchange, and usually puts barriers too low. Spin–orbit coupling is left out, but for the levels of free O, OH and halogen atoms, which are from separate first-order PBE0 runs in our DFT code.", "CCSD(T)": "On restricted Hartree–Fock orbitals with a frozen core, in def2-TZVPP, plus MP2's change on going to def2-QZVPP. It isn't extrapolated to a complete basis. Transition metals' outer s and p shells, and the d shells of Ga to Br and In to I, are correlated in these valence bases with no counterpoise correction, which overbinds their saddles and complexes (by up to 26 kJ/mol, or 39%, in a few tests in MP2).", "thermal_terms": "Ideal gases at 1 bar, of rigid rotors with unscaled harmonic vibrations, each in one conformer. The entropy of modes under about 100 cm⁻¹ is damped by Grimme's formula. All the methods share these terms.", "rates": "Transition-state theory from the free reactants over each saddle, with Eckart's tunnelling. That is in series with their meeting, as hard spheres 5 Å across, and with the products' parting, by detailed balance with such a meeting (or for a single product, with its falling apart at kT/h). They're forward rates, in the limit of high pressure, with any complex in a steady state. An error of 10 kJ/mol changes one eightfold at 300 °C. The shared entropies' error can be tenfold too, and isn't in the spread."}, "known_errors": ["Against measurements on small molecules, ωB97M-V missed three of our five marks. Its reaction enthalpies are off by 7 kJ/mol on average (8%) in 27 cases with no transition metal, which passed, and by 20 (24%) in 14 with one, which missed. Its 16 rates of abstraction are off threefold on average, which passed. Its 12 other rates are off twentyfold, and their changes between like cases by 106%, which missed. The worst are its only two of transition metals: Ti(NMe2)4 with NH3 is ten million times too slow, for no known reason, and Fe(CO)4 with H2, which changes spin, 20,000 times too fast. Its 20 activation energies are off by 7 kJ/mol (42%), which missed. In that order CCSD(T), which lacks that Ti case, is off by 6%, 16%, elevenfold, eightfold and 21%. Four more cases have no calculated rate. Nearly all the rates are of silanes and germanes, and none is of Mo, W, Ru, Rh or Ir, nor of an exchange between centres, a silylation, an addition to an oxo or a transfer of O.", "In 47 random cases with a rate, most of them small, a separate search from other random starts gave one over ten times higher in 1 (2%), by 300,000 times, and over ten times lower in 2.", "DFT refines only the potential's lowest saddle for a stage, unless that fails. "], "molecules": {"Hf(C2H5)Cl3": {"spin": "singlet", "reacting_bonds": ["Hf–Cl 2.33 Å, order 1.13"], "charges_e": ["Hf +0.67"], "dipole_D": 1.47, "symmetry_number": 1}, "Zn(C2H5)2": {"spin": "singlet", "reacting_bonds": ["Zn–C 1.96 Å, order 0.97"], "charges_e": ["Zn +0.48"], "dipole_D": 0.13, "symmetry_number": 2}, "Hf(C2H5)2Cl2": {"spin": "singlet", "reacting_bonds": ["Hf–C 2.19 Å, order 1.03"], "charges_e": ["Hf +0.69"], "dipole_D": 1.97, "symmetry_number": 2}, "Zn(C2H5)Cl": {"spin": "singlet", "reacting_bonds": ["Zn–Cl 2.11 Å, order 1.02"], "charges_e": ["Zn +0.50"], "dipole_D": 2.61, "symmetry_number": 1}}, "reaction_enthalpy_at_298_K_kJ_mol": {"ωB97M-V": 34.7, "PW6B95-D3(BJ)": 34.0, "PBE0-D3(BJ)": 34.4, "r²SCAN-D4": 37.7, "CCSD(T)": 39.5, "range": "5.5 kJ/mol, 15% of their mean size", "signs": "agree"}, "of_which_zero_point_kJ_mol": -2.0, "reaction_entropy_at_298_K_J_mol_K": -2.2, "ωB97M-V_reaction_free_energy_at_1_bar_kJ_mol": {"100 °C": 35.5, "200 °C": 35.7, "300 °C": 35.9, "400 °C": 36.1}, "paths": [{"whole_spin": "singlet", "tries": 292, "path": "The lowest found. A lower one may exist.", "stages": [{"saddle_between": "an intermediate with both the old and the new bonds and the products' complex, by descents in DFT", "imaginary_mode_cm-1": "37i", "enthalpy_over_the_free_reactants_at_298_K_kJ_mol": {"ωB97M-V": -5.2, "PW6B95-D3(BJ)": -10.1, "PBE0-D3(BJ)": -3.2, "r²SCAN-D4": -2.0, "range": "8.1 kJ/mol, of values near zero", "signs": "too near zero to tell"}, "of_which_zero_point_kJ_mol": 2.5, "entropy_at_298_K_J_mol_K": -201.8, "parting": ["Hf–Cl 2.59 Å, order 0.54", "Zn–C 2.31 Å, order 0.33"], "forming": ["Hf–C 2.31 Å, order 0.78", "Zn–Cl 2.33 Å, order 0.57"], "other_bonds_between_the_two": ["Hf–H 2.28 Å, order 0.14", "Cl–Zn 2.81 Å, order 0.16"], "charge_on_the_first_reactants_atoms_e": -0.15, "structure_Å": "Hf 0.00 0.00 0.00; C 0.86 1.52 -1.36; H 0.76 2.49 -0.83; H 1.95 1.33 -1.37; C 0.33 1.63 -2.80; H 0.87 2.39 -3.38; H -0.74 1.89 -2.82; H 0.42 0.67 -3.34; Cl 0.86 -2.16 0.51; Cl 1.87 0.82 1.59; Cl -1.86 -0.62 -1.30; Zn 0.41 -0.55 2.77; C -1.32 0.62 1.79; H -2.14 -0.08 1.98; H -1.72 1.20 0.91; C -1.18 1.66 2.92; H -0.93 1.19 3.89; H -0.38 2.39 2.70; H -2.12 2.21 3.08; C 0.14 -1.66 4.36; H 0.02 -1.01 5.25; H 1.06 -2.24 4.54; C -1.07 -2.59 4.22; H -2.01 -2.03 4.07; H -1.22 -3.22 5.11; H -0.96 -3.27 3.36"}], "lowest_complexes_found": [{"what": "the products' complex", "enthalpy_over_the_free_reactants_at_298_K_kJ_mol": {"ωB97M-V": -40.0, "PW6B95-D3(BJ)": -38.5, "PBE0-D3(BJ)": -37.3, "r²SCAN-D4": -35.7, "range": "4.3 kJ/mol, 11% of their mean size", "signs": "agree"}, "entropy_at_298_K_J_mol_K": -175.6, "parting": ["Hf–Cl 2.59 Å, order 0.54", "Zn–C 4.71 Å, order 0.00"], "forming": ["Hf–C 2.19 Å, order 1.03", "Zn–Cl 2.30 Å, order 0.56"], "other_bonds_between_the_two": ["Cl–Zn 2.33 Å, order 0.54"], "charge_on_the_first_reactants_atoms_e": -0.11}, {"what": "the reactants' complex", "enthalpy_over_the_free_reactants_at_298_K_kJ_mol": {"ωB97M-V": -23.5, "PW6B95-D3(BJ)": -27.9, "PBE0-D3(BJ)": -20.1, "r²SCAN-D4": -19.6, "range": "8.3 kJ/mol, 36% of their mean size", "signs": "agree"}, "entropy_at_298_K_J_mol_K": -197.0, "parting": ["Hf–Cl 2.39 Å, order 0.95", "Zn–C 2.03 Å, order 0.73"], "forming": ["Hf–C 2.59 Å, order 0.30", "Zn–Cl 2.79 Å, order 0.16"], "other_bonds_between_the_two": ["Cl–Zn 2.85 Å, order 0.13"], "charge_on_the_first_reactants_atoms_e": -0.11}]}], "rates": {"°C": [100, 200, 300, 400], "log10_rate_constant_cm3_per_molecule_and_s": {"ωB97M-V": [-16.3, -16.3, -16.2, -16.2], "PW6B95-D3(BJ)": [-15.6, -15.7, -15.8, -15.8], "PBE0-D3(BJ)": [-16.6, -16.5, -16.4, -16.3], "r²SCAN-D4": [-16.7, -16.6, -16.5, -16.4], "range": [1.1, 0.9, 0.7, 0.6]}, "ωB97M-V_log10_chance_per_collision": [-6.7, -6.7, -6.7, -6.7], "ωB97M-V_limited_at_300_°C_by": "a saddle", "ωB97M-V_tunnelling_factor_at_the_highest_saddle": [1.0, 1.0, 1.0, 1.0]}, "doubts": ["Some of these results are doubtful; see the notes after them."], "notes_on_the_results": {"doubts": ["DFT didn't confirm the potential's lowest saddle for a stage of the singlet path, so the one given is from its next, which was up to 39 kJ/mol higher.", "In DFT the singlet path stops at an intermediate, and the rest of the way wasn't followed, so a higher saddle may have been missed.", "Its highest saddle lies below the free reactants in electronic energy, where transition-state theory overstates the rate. No barrier was sought on the way into the complex before it."]}, "run_times": ["search over shapes, conformers and spins, with the learned potential OrbMol-v2, 4 runs (9 to 17 atoms): 19 to 64 s each on 4 vCPUs (AMD EPYC).", "ωB97X-D3(BJ) relaxations and vibrations, and single points in four functionals, in PySCF, 3 runs (11 to 17 atoms): 303 to 842 s each on 8 vCPUs (AMD EPYC).", "ωB97X-D3(BJ) relaxations and vibrations, and single points in four functionals, in PySCF (9 atoms): 205 s on 4 vCPUs (AMD EPYC).", "search for a reaction's path, with the learned potential OrbMol-v2, 2 runs (26 atoms): 1,881 to 2,210 s each on 16 vCPUs (AMD EPYC).", "ωB97X-D3(BJ) saddle search and vibrations, and single points in four functionals, in PySCF (26 atoms): 34,963 s on 16 vCPUs (AMD EPYC).", "ωB97X-D3(BJ) relaxation of a complex, its vibrations, and single points in four functionals, in PySCF, 2 runs (26 atoms): 3,368 to 4,955 s each on 16 vCPUs (AMD EPYC).", "CCSD(T) in a triple-zeta basis, and MP2 in that and a quadruple-zeta one, in PySCF, 2 runs (11 to 15 atoms): 1,464 to 1,568 s each on 16 vCPUs (AMD EPYC).", "CCSD(T) in a triple-zeta basis, and MP2 in that and a quadruple-zeta one, in PySCF (17 atoms): 3,544 s on 32 vCPUs (AMD EPYC).", "CCSD(T) in a triple-zeta basis, and MP2 in that and a quadruple-zeta one, in PySCF (9 atoms): 350 s on 8 vCPUs (AMD EPYC)."]}